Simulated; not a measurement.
{"formula": "BaBON", "space_group": "P2_1/c", "property": "Bader charges", "method": {"name": "r²SCAN, with Bader's analysis of the density", "program": "our DFT code", "known_error": "In our tests on over 100 crystals, our DFT code's and VASP's mean charges of an element differed by 0.01 e in the median, and by about 0.3 e at most, in perchlorates, where our DFT code's match a calculation with all the electrons."}, "notes": ["A Bader charge is not an oxidation state: in a salt it's usually smaller, and in an alloy it also counts how the atoms share the space.", "Our own script averages the atoms' charges, and gives any maximum of the density on a bond between two like atoms of a non-metal or metalloid to those atoms.", "The remaining notes are on the crystal's structure and ground state.", "The gap in r²SCAN is typically 20 to 30% too narrow, by our tests."], "structure": {"cell": {"a": 6.846, "b": 8.213, "c": 14.41, "beta": 117.88}, "sites": [["Ba", "4e", 0.1985, 0.1243, 0.3181], ["Ba", "4e", 0.2596, 0.1343, 0.6051], ["Ba", "4e", 0.2633, 0.6112, 0.6091], ["B", "4e", 0.1783, 0.0238, 0.8866], ["B", "4e", 0.1867, 0.7264, 0.893], ["B", "4e", 0.3392, 0.6279, 0.2927], ["O", "4e", 0.1733, 0.1597, 0.9441], ["O", "4e", 0.1896, 0.5948, 0.9565], ["O", "4e", 0.4747, 0.6291, 0.2422], ["N", "4e", 0.0756, 0.6252, 0.4001], ["N", "4e", 0.2766, 0.0305, 0.816], ["N", "4e", 0.288, 0.7156, 0.8238]], "relaxed_in": "r²SCAN", "starting_structure": "a guess, made by putting other elements into another crystal's structure, and relaxing or resizing it with learned potentials"}, "values": {"mean_charges_e": {"Ba": 1.55, "B": 2.27, "O": -1.59, "N": -2.23}, "mean_basin_volumes_Å3": {"Ba": 24.2, "B": 2.1, "O": 16.4, "N": 16.9}}, "ground_state": {"method": "r²SCAN", "program": "our DFT code", "energy_above_hull_meV_per_atom": 0, "magnetic_order": "none"}, "run_times": {"this_property": ["Our DFT code, r²SCAN single point with Bader charges (48 atoms, 75 k-points): 39 s on 16 vCPUs (AMD EPYC)."]}}